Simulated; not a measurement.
{"title": "Diffusion of Rh through TiSi, as an interstitial", "series": ["Guests in TiSi, between the sites", "Rh in silicides, between the sites"], "method": "Plane-wave PAW DFT in our DFT code, in a neutral periodic cell of the ideal crystal, of fixed size, at 0 K, with no zero-point energy or spin–orbit coupling. The learned potential PET-MAD-S 1.6 proposed starting structures, and gives none of the values. r²SCAN relaxed them with quicker settings: a 2×2×2 k-mesh, a smearing of 0.2 eV, coarser grids, larger cores for a host's late metals, and plane waves that fade out around 390 eV. r²SCAN's energies are single points at those structures, on a 6×6×5 mesh (interpolated from a coarser one) with that cutoff at 450 eV and a search for lower electronic and magnetic states, and are extrapolated from a smearing of 0.1 eV to none. PBEsol, RPBE and optB86b-vdW gave single points on the coarse mesh, with spin only where r²SCAN has moments and with those structures stretched to each one's own lattice, and take r²SCAN's correction for the mesh.", "search": "The potential found 10 forms and tried 40 paths between them. r²SCAN then made 17 relaxations, screened the saddles that could matter by single points, and made 6 climbing-image elastic bands, from bent starts. No saddle's vibrations were calculated. The search lets the guest push out a host atom that stays near, but adds no other defect to the ideal crystal. This is diffusion through the perfect lattice, while in a real film grain boundaries are often much faster.", "definitions": "The migration barrier is the highest saddle of the lowest path found on which the guest can travel without end, over the defect's lowest form. The highest saddle over the guest's own element is the solution energy plus the barrier. The guest comes from face-centred cubic Rh. A relaxation volume is by how much the defect would swell the crystal at a fixed shape (which the bulk modulus also assumes), and directions are on the conventional cell's three axes.", "known_errors": "Interstitials' barriers in compounds haven't been checked against measurements. In tests, a final mesh 1.6 times as dense moved 9 barriers by 0.01 eV on average (0.4% of their size, and 0.03 eV at most), and 21 vacancies' formation energies by 0.03 eV on average (1.4% of their size, and 0.13 eV at most). Cells of twice the size moved 14 barriers by 0.09 eV on average (3.0% of their size, and 0.39 eV at most), and 12 vacancies' formation energies by 0.07 eV on average (2.3% of their size, and 0.29 eV at most). VASP in our DFT code's place moved 7 barriers by 0.01 eV on average (0.3% of their size, and 0.02 eV at most), and 4 vacancies' formation energies by 0.01 eV on average (0.3% of their size, and 0.02 eV at most). The search can miss a lower path or form. Of 53 routes that a test searched again, twice as hard and with other potentials, 4 ended with a saddle or a resting form over 0.1 eV lower, and 2 with one that much higher, by up to 23% of the barrier. ", "host": {"name": "TiSi", "structure": "FeB type", "space_group": "Pnma (62)", "r²SCAN lattice constants, Å": [6.507, 3.631, 4.99], "r²SCAN bulk modulus, GPa": 155, "supercell": "96 sites, at least 11.91 Å from their images", "formation energy, eV per atom": {"r²SCAN": -0.81, "PBEsol": -0.85, "RPBE": -0.74, "optB86b-vdW": -0.77}, "r²SCAN mean Bader charges, e": {"Ti": 1.26, "Si": -1.26}, "r²SCAN chemical potentials, in eV from the pure elements'": {"Ti-rich": {"Ti": 0.0, "Si": -1.61}, "Si-rich": {"Ti": -1.61, "Si": 0.0}}}, "values": {"migration barrier, eV": {"r²SCAN": 1.47, "PBEsol": 1.43, "RPBE": 1.38, "optB86b-vdW": 1.36}, "solution energy, eV": {"r²SCAN": 2.6, "PBEsol": 2.66, "RPBE": 2.43, "optB86b-vdW": 2.62}, "highest saddle over the guest's own element, eV": {"r²SCAN": 4.06, "PBEsol": 4.09, "RPBE": 3.81, "optB86b-vdW": 3.97}, "directions": "That barrier is for travel along [0 1 0] or any equivalent.", "migration barrier in all three dimensions, eV": {"r²SCAN": 1.63, "PBEsol": 1.59, "RPBE": 1.5, "optB86b-vdW": 1.51}, "agreement": "r²SCAN, PBEsol, RPBE and optB86b-vdW put the migration barrier from 1.36 to 1.47 eV, a spread of 7% of r²SCAN's value."}, "rates": {"about": "Each is log₁₀ of a rate in s⁻¹, as ν exp(−E/kT) with that functional's energy. ν is 3.5 THz, the frequency in a sine-shaped well of the limiting hop's r²SCAN height, length and mass. That leaves out the entropy and the number of equivalent hops, which can add two or more decades, and an error of 0.1 eV is 0.75 decades at 400 °C.", "one interstitial's passages over the highest saddle": {"100 °C": {"r²SCAN": -7.2, "PBEsol": -6.8, "RPBE": -6.1, "optB86b-vdW": -5.8}, "400 °C": {"r²SCAN": 1.6, "PBEsol": 1.8, "RPBE": 2.2, "optB86b-vdW": 2.4}, "800 °C": {"r²SCAN": 5.7, "PBEsol": 5.8, "RPBE": 6.1, "optB86b-vdW": 6.2}}}, "the lowest form, in r²SCAN": {"form": "The guest lies off the sites, 1.95 Å from the nearest.", "guest's nearest atoms' distances, Å": {"Si": [2.33, 2.44, 2.44, 2.45], "Ti": [2.34, 2.36, 2.36, 2.42]}, "guest's Bader charge, e": -1.52, "guest's Bader volume, Å³": 17.3, "guest's moment, μB": 0.0, "relaxation volume, Å³": 22.6, "atoms around the guest (x y z from it, Å)": "Si -1.10 0.00 -2.05; Ti -2.26 0.00 0.60; Ti 0.50 -2.09 -0.98; Ti 0.50 2.09 -0.98; Ti 1.58 0.00 1.84; Si -0.45 1.81 1.57; Si -0.45 -1.81 1.57; Si 2.26 0.00 -0.94; Si -1.05 0.00 3.06; Si 2.83 1.86 0.50; Si 2.83 -1.86 0.50"}, "the highest saddle, in r²SCAN": {"on a hop in which": "the guest moves 2.41 Å", "guest's nearest atoms' distances, Å": {"Ti": [2.15, 2.16], "Si": [2.24, 2.26]}, "guest's Bader charge, e": -1.55, "guest's Bader volume, Å³": 19.1, "guest's moment, μB": 0.0, "relaxation volume, Å³": 23.6, "atoms around the guest (x y z from it, Å)": "Ti -1.56 -1.15 -0.93; Ti 1.55 1.13 0.99; Si 0.32 0.99 -1.99; Si -0.30 -0.97 2.01; Ti 2.15 -0.88 -1.83; Ti -2.14 0.88 1.87; Ti -1.16 2.69 -0.63; Ti 1.16 -2.68 0.67; Si -3.03 0.91 -0.72; Si 0.30 -2.71 -1.78; Si 3.04 -0.91 0.77; Si -0.29 2.71 1.82; Si -0.30 -0.92 -3.29; Si 0.30 0.93 3.34"}, "path": {"about": "Energies here are r²SCAN's with the quicker settings, over form A, which is the lowest with the final ones. These hops can be repeated without end, and each round advances the guest by 1.82 Å along [0 1 0] on average.", "forms": {"A": {"energy, eV": 0.0, "form": "The guest lies off the sites, 1.95 Å from the nearest."}}, "hops": [{"from": "A", "to": "A", "in which": "the guest moves 2.41 Å", "top, eV": 1.48}]}, "run_times": ["r²SCAN relaxation of the perfect supercell, in our DFT code (96 atoms): 67 s on 16 vCPUs (AMD EPYC).", "r²SCAN single points at the full cutoff, on the fine mesh with a search for lower electronic states, and on the coarse mesh, in our DFT code, 4 runs (96 to 97 atoms): 26 to 31 s each on one H100.", "single points in PBEsol, RPBE, optB86b-vdW, in our DFT code, 2 runs (96 to 97 atoms): 12 to 22 s each on one H100.", "relaxations of a reference crystal or molecule in each functional, in our DFT code, 8 runs (1 to 8 atoms): 6 to 63 s each on 8 vCPUs (AMD EPYC).", "a search for forms and paths with the learned potential PET-MAD-S 1.6, which only proposes structures (97 atoms): 795 s on 8 vCPUs (AMD EPYC).", "a stretch of the search for the lowest path, which is many r²SCAN relaxations and elastic bands, in our DFT code (97 atoms): 166 s on one H100."]}